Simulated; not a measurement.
{"formula": "Rb2CmCl5", "space_group": "Pnma", "property": "orbital make-up of the electronic states", "method": {"name": "r²SCAN+rVV10, with Löwdin's projections of the states", "program": "our DFT code", "known_error": "In our tests on 61 crystals, our DFT code and VASP agreed within 0.05 eV on a centre and 1 point on a share nine times in ten, but another choice of orbitals often changes a share by 10 to 60% of itself, and typically moves a centre by 0.1 eV, or by 0.3 for an early metal's d and 0.7 for a metal's p."}, "notes": ["Our DFT code projects the states on free atoms' orbitals, made orthogonal by Löwdin's method, and our own script averages over energy, so counts and shares are approximate.", "A shell's centre is the mean energy of the middle 80% of its filled states, over all its element's atoms, and its marks are the means around their 10% and 90% points. Its count includes its share of the bonds, so a formally empty shell has one too.", "Energies are from the valence-band top, and states are counted down to −12 eV, or −17 for Rb 4p, Cm 6d and Cl 3p. A shell may have gaps between its marks, so its centre is a mean and needn't be a level. Weight in a distant band can pull a mark far out, and the centre too.", "In reality the 5f states of Cm are much changed by spin–orbit coupling and by correlation, which are left out, so their figures are only a rough guide.", "The shares of the highest filled and the lowest empty state are means over any states that are degenerate with them. Those within 0.3 eV can differ, since a flatter band nearby can outweigh that state.", "The rest of the states lies in shells that aren't named, such as most elements' outer s, or in no orbital, as between the atoms. Most metals' empty p shells aren't projected on, so their neighbours' counts and shares take in part of that weight.", "The d shell of Cm is wide enough to take in part of the neighbours' states, so its weight in the filled states can be too high.", "These states are calculated without spin–orbit coupling, which would split Rb 4p.", "The remaining notes are on the crystal's structure and ground state.", "Nearly all the compounds of Cm from which the hull is built are copies of like elements' compounds, so a missing competing phase is likelier than usual.", "The gap of a halide in r²SCAN+rVV10 is typically 25 to 35% too narrow, by our tests.", "With spin–orbit coupling a gap in r²SCAN+rVV10 is usually too narrow, so it needn't be nearer the real one than the gap without.", "r²SCAN+rVV10 can choose the wrong magnetic order, or give one to a crystal that really has none."], "caution": "The crystal's structure or ground state is in some doubt; see the notes after the results.", "values": {"filled_shells": {"Rb 4p": {"electrons_per_atom": 6.0, "centre_eV": -8.35, "lower_mark_eV": -8.4, "upper_mark_eV": -8.3}, "Cm 6d": {"electrons_per_atom": 1.7, "centre_eV": null, "lower_mark_eV": null, "upper_mark_eV": -1.0}, "Cm 5f": {"electrons_per_atom": 7.1, "centre_eV": -1.16, "lower_mark_eV": -1.8, "upper_mark_eV": -0.3}, "Cl 3p": {"electrons_per_atom": 5.5, "centre_eV": -1.24, "lower_mark_eV": -2.3, "upper_mark_eV": -0.3}}, "shares_within_0.3_eV_of_the_valence_band_top_percent": {"Cl 3p": 81, "Cm 5f": 17, "Cm 6d": 1, "the rest": 1}, "shares_within_0.3_eV_of_the_conduction_band_bottom_percent": {"Cm 5f": 96, "Cl 3p": 2, "Cm 6d": 1, "the rest": 1}, "shares_of_the_highest_filled_state_percent": {"Cl 3p": 72, "Cm 5f": 25, "Cm 6d": 2, "the rest": 1}, "shares_of_the_lowest_empty_state_percent": {"Cm 5f": 97, "Cl 3p": 1, "the rest": 2}}, "structure": {"cell": {"a": 12.885, "b": 8.841, "c": 8.08}, "sites": [["Rb", "8d", 0.1701, 0.0082, 0.0651], ["Cm", "4c", 0.0057, 0.25, 0.5735], ["Cl", "4c", 0.0095, 0.25, 0.9139], ["Cl", "4c", 0.1818, 0.25, 0.3868], ["Cl", "4c", 0.2993, 0.25, 0.8487], ["Cl", "8d", 0.0694, 0.5441, 0.6677]], "relaxed_in": "r²SCAN+rVV10", "starting_structure": "a guess, made by putting other elements into another crystal's structure, with its cell estimated from like compounds, by learned potentials and a fit to DFT's volumes"}, "ground_state": {"method": "r²SCAN+rVV10", "program": "our DFT code", "energy_above_hull_meV_per_atom": 0, "magnetic_order": "antiferromagnetic", "kind_of_order_is_decided_in_this_method": false}, "notes_on_the_results": {"notes": ["Part of Cm 6d lies far down, among the s bands, which pull its lower mark down to −13.5 eV, and can pull its centre too, which comes out at −4.01 eV, so neither is given as a value.", "The highest energy at which Rb 4p holds most of the states is −8.21 eV, and the next band begins 5.15 eV above that.", "The remaining notes are on the crystal's structure and ground state.", "The magnetic order is undecided, since the lowest states are too close to rank with confidence.", "The ground state's band edges weren't searched for again with spin–orbit coupling, so its gap with that may be too wide."]}, "run_times": {"this_property": ["Our DFT code, r²SCAN+rVV10 single point with density of states (32 atoms, 3×3×3 k-mesh, 245-point k-mesh for the density of states, spin-polarised): 12 min on 16 vCPUs (Intel Xeon)."]}}